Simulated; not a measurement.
{"formula": "InCmCl6", "space_group": "C2", "property": "Bader charges", "method": {"name": "r²SCAN+rVV10, with Bader's analysis of the density", "program": "our DFT code", "known_error": "In our tests on over 100 crystals, our DFT code's and VASP's mean charges of an element differed by 0.01 e in the median, and by about 0.3 e at most, in perchlorates, where our DFT code's match a calculation with all the electrons."}, "notes": ["A Bader charge is not an oxidation state: in a salt it's usually smaller, and in an alloy it also counts how the atoms share the space.", "Our own script averages the atoms' charges, and gives any maximum of the density on a bond between two like atoms of a non-metal or metalloid to those atoms.", "The values leave out spin–orbit coupling.", "The remaining notes are on the crystal's structure and ground state.", "Nearly all the compounds of Cm from which the hull is built are copies of like elements' compounds, so a missing competing phase is likelier than usual.", "The gap of a halide in r²SCAN+rVV10 is typically 25 to 35% too narrow, by our tests.", "With spin–orbit coupling a gap in r²SCAN+rVV10 is usually too narrow, so it needn't be nearer the real one than the gap without.", "r²SCAN+rVV10 can choose the wrong magnetic order, or give one to a crystal that really has none."], "caution": "The crystal's structure or ground state is in some doubt; see the notes after the results.", "values": {"mean_charges_e": {"In": 1.74, "Cm": 2.07, "Cl": -0.64}, "mean_basin_volumes_Å3": {"In": 13.5, "Cm": 19.3, "Cl": 32.4}}, "structure": {"cell": {"a": 6.726, "b": 11.645, "c": 6.295, "beta": 110.82}, "sites": [["In", "2a", 0, 0, 0], ["Cm", "2a", 0, 0.3317, 0], ["Cl", "4c", 0.228, 0.1555, 0.2536], ["Cl", "4c", 0.2288, 0.9968, 0.7577], ["Cl", "4c", 0.2419, 0.847, 0.2486]], "relaxed_in": "r²SCAN+rVV10", "starting_structure": "a guess, made by putting other elements into another crystal's structure, with its cell estimated from like compounds, by learned potentials and a fit to DFT's volumes"}, "ground_state": {"method": "r²SCAN+rVV10", "program": "our DFT code", "energy_above_hull_meV_per_atom": 68, "magnetic_order": "ferromagnetic", "kind_of_order_is_decided_in_this_method": false}, "notes_on_the_results": {"notes": ["The remaining notes are on the crystal's structure and ground state.", "The magnetic order is undecided, since the lowest states are too close to rank with confidence.", "The gap depends on the order: in r²SCAN+rVV10 and on the same k-points, another state, with opposed spins and no net moment, has a gap that is 0.08 eV wider."]}, "run_times": {"this_property": ["Our DFT code, r²SCAN+rVV10 single point with Bader charges (8 atoms, 192 k-points, spin-polarised): 54 s on 16 vCPUs (Intel Xeon)."]}}